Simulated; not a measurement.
{"reaction": "Rh(EtCp) + CH4 → RhH(EtCp)(CH3)", "what": "Oxidative addition in the gas: the metal inserts into the C–H bond of CH4.", "abbreviations": {"EtCp": "ethylcyclopentadienyl, C7H9"}, "about": "One reaction of two uncharged molecules in the gas. The first is a precursor for atomic layer or chemical vapour deposition, a fragment of one or the product of its earlier exchanges, and the other a co-reactant, etchant, by-product or radical that it may meet. Such reactions run where doses overlap, and are only analogues of those on a surface. The reaction was listed by rule, so the same pair may react faster in another way, and its molecules may never have been made. Each is taken as a monomer, though some, such as BH3 and many of Al's, dimerise. Formulas show which atoms are joined, and no multiple bonds.", "method": {"program": "PySCF 2.15.1, in Gaussian basis sets with density fitting. Elements beyond Kr have scalar-relativistic core potentials, and lighter ones no relativity.", "search": "The learned potential OrbMol-v2 searched each molecule's shapes, conformers and spins. It sought the path from random guesses with the bonds half made, and by drawing the free molecules together, and followed each saddle down on both sides. Isomers of one complex are taken to interconvert freely.", "structures": "The lowest few forms of each molecule and the lowest path's saddles were relaxed in ωB97X-D3(BJ), in def2-TZVP with def2-SVP on C and H. So were that path's intermediates, and the reactants' complex and the deepest one where the potential binds them by over 34 kJ/mol, in one whole spin. That functional also gave the harmonic vibrations (by finite differences), the dipoles, the Mayer bond orders and the Hirshfeld charges, whose free atoms are spherical, spin-restricted Hartree–Fock ones.", "energies": "Single points on those structures in def2-TZVPD, with no counterpoise correction. ωB97M-V is the main method, and each molecule has the spin that is lowest in it. Open shells are unrestricted, and so is a singlet saddle, pair's complex or molecule with a partly filled d shell, where ωB97X-D3(BJ) finds that lower. Those states were tested for stability only in that functional, from which the others start. The d⁰ molecules of Cr, Ru and Os were tested too, unless a doubt says otherwise, but are taken as open shells only where all four functionals prefer that by 8 kJ/mol or more, since exact exchange favours it. Other singlet molecules are restricted and untested. r²SCAN has no exact exchange, and usually puts barriers too low. Spin–orbit coupling is left out, but for the levels of free O, OH and halogen atoms, which are from separate first-order PBE0 runs in our DFT code.", "CCSD(T)": "On restricted Hartree–Fock orbitals with a frozen core, in def2-TZVPP, plus MP2's change on going to def2-QZVPP. It isn't extrapolated to a complete basis. Transition metals' outer s and p shells, and the d shells of Ga to Br and In to I, are correlated in these valence bases with no counterpoise correction, which overbinds their saddles and complexes (by up to 26 kJ/mol, or 39%, in a few tests in MP2).", "thermal_terms": "Ideal gases at 1 bar, of rigid rotors with unscaled harmonic vibrations, each in one conformer. The entropy of modes under about 100 cm⁻¹ is damped by Grimme's formula. All the methods share these terms.", "rates": "Transition-state theory from the free reactants over each saddle, with Eckart's tunnelling. That is in series with their meeting, as hard spheres 5 Å across, and with the products' parting, by detailed balance with such a meeting (or for a single product, with its falling apart at kT/h). They're forward rates, in the limit of high pressure, with any complex in a steady state. An error of 10 kJ/mol changes one eightfold at 300 °C. The shared entropies' error can be tenfold too, and isn't in the spread."}, "known_errors": ["Against measurements on small molecules, ωB97M-V missed three of our five marks. Its reaction enthalpies are off by 7 kJ/mol on average (8%) in 27 cases with no transition metal, which passed, and by 20 (24%) in 14 with one, which missed. Its 16 rates of abstraction are off threefold on average, which passed. Its 12 other rates are off twentyfold, and their changes between like cases by 106%, which missed. The worst are its only two of transition metals: Ti(NMe2)4 with NH3 is ten million times too slow, for no known reason, and Fe(CO)4 with H2, which changes spin, 20,000 times too fast. Its 20 activation energies are off by 7 kJ/mol (42%), which missed. In that order CCSD(T), which lacks that Ti case, is off by 6%, 16%, elevenfold, eightfold and 21%. Four more cases have no calculated rate. Nearly all the rates are of silanes and germanes, and none is of Mo, W, Ru, Rh or Ir, nor of an exchange between centres, a silylation, an addition to an oxo or a transfer of O.", "In 47 random cases with a rate, most of them small, a separate search from other random starts gave one over ten times higher in 1 (2%), by 300,000 times, and over ten times lower in 2.", "DFT refines only the potential's lowest saddle for a stage, unless that fails. "], "molecules": {"Rh(EtCp)": {"spin": "triplet", "other_spins_over_it_kJ_mol": {"singlet, as one determinant that mixes spins (⟨S²⟩ is 1.00 in ωB97M-V), so the pure spin's gap can be twice this": {"ωB97M-V": 26.9, "PW6B95-D3(BJ)": 24.5, "PBE0-D3(BJ)": 25.5, "r²SCAN-D4": 23.7}}, "charges_e": ["Rh +0.23"], "dipole_D": 1.5, "symmetry_number": 1}, "CH4": {"spin": "singlet", "reacting_bonds": ["C–H 1.10 Å, order 1.00"], "dipole_D": 0.0, "symmetry_number": 12}, "RhH(EtCp)(CH3)": {"spin": "singlet", "reacting_bonds": ["Rh–C 2.02 Å, order 0.97", "Rh–H 1.56 Å, order 0.88"], "charges_e": ["Rh +0.31"], "dipole_D": 2.33, "symmetry_number": 1}}, "the_parted_bond_in_the_product": "C–H 2.34 Å, order 0.07", "reaction_enthalpy_at_298_K_kJ_mol": {"ωB97M-V": -52.8, "PW6B95-D3(BJ)": -51.9, "PBE0-D3(BJ)": -64.1, "r²SCAN-D4": -100.8, "CCSD(T)": -87.7, "range": "48.9 kJ/mol, 68% of their mean size", "signs": "agree"}, "of_which_zero_point_kJ_mol": 1.8, "reaction_entropy_at_298_K_J_mol_K": -157.3, "ωB97M-V_reaction_free_energy_at_1_bar_kJ_mol": {"100 °C": 6.0, "200 °C": 21.7, "300 °C": 37.1, "400 °C": 52.3}, "paths": [{"whole_spin": "singlet", "tries": 208, "path": "The lowest found. A lower one may exist.", "stages": [{"no_barrier": "On the potential the free reactants can fall together into an intermediate with both the old and the new bonds with no barrier. ωB97X-D3(BJ) single points at 19 places on that approach, from +49 to -3 kJ/mol over those molecules in their lowest spins, show none over 4 kJ/mol, though one between two of them wouldn't show, and that functional and basis tend to bind more than ωB97M-V does."}, {"saddle_between": "an intermediate with both the old and the new bonds and the product, by descents in DFT", "imaginary_mode_cm-1": "673i", "enthalpy_over_the_free_reactants_at_298_K_kJ_mol": {"ωB97M-V": 5.5, "PW6B95-D3(BJ)": 7.3, "PBE0-D3(BJ)": -3.9, "r²SCAN-D4": -26.0, "CCSD(T)": -25.0, "range": "33.3 kJ/mol, 246% of their mean size", "signs": "differ"}, "of_which_zero_point_kJ_mol": -2.4, "entropy_at_298_K_J_mol_K": -151.4, "parting": ["C–H 1.39 Å, order 0.47"], "forming": ["Rh–C 2.16 Å, order 0.58", "Rh–H 1.60 Å, order 0.53"], "charge_on_the_first_reactants_atoms_e": 0.08, "structure_Å": "Rh 0.00 0.00 0.00; C -3.49 0.46 -1.11; H -3.99 -0.27 -0.46; H -4.25 0.90 -1.77; H -2.77 -0.10 -1.74; C -2.78 1.54 -0.31; H -2.33 2.28 -0.99; H -3.52 2.09 0.30; C -1.70 1.04 0.62; C -1.73 -0.20 1.38; H -2.47 -0.99 1.31; C -0.56 -0.21 2.16; H -0.22 -1.02 2.81; C 0.10 1.09 2.05; H 1.01 1.38 2.58; C -0.63 1.87 1.16; H -0.41 2.89 0.85; C 0.41 0.46 -2.07; H 0.01 0.06 -3.02; H -0.37 -0.52 -1.46; H 0.22 1.54 -2.08; H 1.49 0.27 -2.08"}]}, {"whole_spin": "triplet", "tries": 276, "path": "None was found, which doesn't show that the reaction is slow."}], "rates": {"whole_spin": "singlet", "caution": "Some of these results are doubtful; see the notes after them.", "°C": [100, 200, 300, 400], "log10_rate_constant_cm3_per_molecule_and_s": {"ωB97M-V": [-15.0, -14.7, -14.5, -14.3], "PW6B95-D3(BJ)": [-15.3, -14.9, -14.6, -14.4], "PBE0-D3(BJ)": [-13.8, -13.7, -13.7, -13.6], "r²SCAN-D4": [-10.7, -11.3, -11.6, -11.9], "CCSD(T)": [-10.9, -11.4, -11.7, -11.9], "range": [4.6, 3.6, 3.0, 2.5]}, "ωB97M-V_log10_chance_per_collision": [-5.8, -5.5, -5.3, -5.2], "ωB97M-V_limited_at_300_°C_by": "a saddle", "ωB97M-V_tunnelling_factor_at_the_highest_saddle": [1.3, 1.2, 1.1, 1.1], "notes_on_the_results": {"caution": ["The triplet path has no rate, and may lie lower, so the real rate may be far higher than the one given."]}}, "doubts": ["A single product has to lose its energy in collisions, so at a reactor's low pressure the rate can be far lower, or the product may fall apart in another way.", "Some of these results are doubtful; see the notes after them."], "notes_on_the_results": {"doubts": ["The rate is the singlet path's, which the reactants in their lowest spins can reach only by a change of spin. That crossing wasn't calculated, and can make it far slower.", "The triplet path has no rate, and may lie lower, so the real rate may be far higher than the one given."]}, "run_times": ["search over shapes, conformers and spins, with the learned potential OrbMol-v2, 3 runs (5 to 22 atoms): 9 to 152 s each on 4 vCPUs (AMD EPYC, Intel Xeon).", "ωB97X-D3(BJ) relaxations and vibrations, and single points in four functionals, in PySCF, 2 runs (17 to 22 atoms): 2,026 to 2,721 s each on 16 vCPUs (AMD EPYC).", "ωB97X-D3(BJ) relaxations and vibrations, and single points in four functionals, in PySCF (5 atoms): 15 s on 4 vCPUs (AMD EPYC).", "search for a reaction's path, with the learned potential OrbMol-v2, 4 runs (22 atoms): 620 to 1,776 s each on 16 vCPUs (AMD EPYC).", "ωB97X-D3(BJ) single points along a path, in PySCF (22 atoms): 1,052 s on 8 vCPUs (Intel Xeon).", "ωB97X-D3(BJ) saddle search and vibrations, and single points in four functionals, in PySCF (22 atoms): 2,494 s on 8 vCPUs (AMD EPYC).", "CCSD(T) in a triple-zeta basis, and MP2 in that and a quadruple-zeta one, in PySCF, 3 runs (17 to 22 atoms): 12,804 to 18,105 s each on 32 vCPUs (AMD EPYC).", "CCSD(T) in a triple-zeta basis, and MP2 in that and a quadruple-zeta one, in PySCF (5 atoms): 7 s on 4 vCPUs (AMD EPYC)."]}